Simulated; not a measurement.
{"series": "Adsorption of the methylchlorosilanes on 4H-SiC(0001), with one H on each top Si atom", "what_changes": "the number of Cl", "about": "These values are gathered from the members' own records, and the series may have further members that aren't given here. A pair of members is compared in the methods that have both. The methods disagree on it if two put it in opposite orders, each by more than any stated margin, and it's otherwise too close to tell if one is within that margin. Signs are counted likewise. A percentage is null where the mean size is within the margin. Agreement between methods doesn't show that they're right.", "quantities": [{"quantity": "adsorption energy, in eV", "methods_and_checks": ["Plane-wave PAW DFT, with one adsorbate in a periodic slab's cell. A learned potential proposed the poses, r²SCAN+rVV10 relaxed the best, and the other functionals took its lowest structure, which they relaxed again on metals and left as it was elsewhere, so another form may be lower in them. Each value is for the lowest structure found in which the adsorbate stays whole, counted from the clean slab and the free adsorbate, and is negative for binding. A member that reacted in every start, or in effect in its lowest structure, is missing. Reactions weren't searched for and no barrier was calculated, so a member with no remark on a lower product may be only metastable too. Members can also differ in their cell, as each one's coverage shows, and unlike surfaces in their slab's thickness and in how fully they're ended."], "members": [{"member": "SiMe4", "note": "1.0 per nm²; no bond to the surface; its class is unchecked against measurements", "r²SCAN+rVV10": -0.26, "rev-vdW-DF2": -0.27, "RPBE-D3": -0.31, "HSE06-D3": -0.39, "ωB97M-V": -0.34}, {"member": "SiMe3Cl", "note": "1.0 per nm²; no bond to the surface; its class is unchecked against measurements", "r²SCAN+rVV10": -0.28, "rev-vdW-DF2": -0.28, "RPBE-D3": -0.32, "HSE06-D3": -0.41, "ωB97M-V": -0.36}, {"member": "SiCl4", "note": "1.0 per nm²; no bond to the surface; its class is unchecked against measurements", "r²SCAN+rVV10": -0.28, "rev-vdW-DF2": -0.28, "RPBE-D3": -0.31, "HSE06-D3": -0.44, "ωB97M-V": -0.36}], "agreement": {"margin": 0.05, "all methods": {"on_each_member's_sign": {"agree": 3, "disagree": 0}, "on_each_pair's_order": {"agree": 0, "disagree": 0, "too_close_to_tell": 3}}, "rev-vdW-DF2 against r²SCAN+rVV10": {"on_each_member's_sign": {"agree": 3, "disagree": 0}, "on_each_pair's_order": {"agree": 0, "disagree": 0, "too_close_to_tell": 3}, "mean_difference": -0.00333, "mean_absolute_difference_as_percent_of_the_mean_size": 1.2, "mean_absolute_difference_in_changes_between_members_as_percent_of_their_mean_size": null}, "RPBE-D3 against r²SCAN+rVV10": {"on_each_member's_sign": {"agree": 3, "disagree": 0}, "on_each_pair's_order": {"agree": 0, "disagree": 0, "too_close_to_tell": 3}, "mean_difference": -0.04, "mean_absolute_difference_as_percent_of_the_mean_size": 14.6, "mean_absolute_difference_in_changes_between_members_as_percent_of_their_mean_size": null}, "HSE06-D3 against r²SCAN+rVV10": {"on_each_member's_sign": {"agree": 3, "disagree": 0}, "on_each_pair's_order": {"agree": 0, "disagree": 0, "too_close_to_tell": 3}, "mean_difference": -0.14, "mean_absolute_difference_as_percent_of_the_mean_size": 51.2, "mean_absolute_difference_in_changes_between_members_as_percent_of_their_mean_size": null}, "ωB97M-V against r²SCAN+rVV10": {"on_each_member's_sign": {"agree": 3, "disagree": 0}, "on_each_pair's_order": {"agree": 0, "disagree": 0, "too_close_to_tell": 3}, "mean_difference": -0.08, "mean_absolute_difference_as_percent_of_the_mean_size": 29.3, "mean_absolute_difference_in_changes_between_members_as_percent_of_their_mean_size": null}}}]}